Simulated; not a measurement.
{"material": "P2₁3 RhSi(110) on I4mm BaSrTi₂O₆(100) [perovskite (110)]", "family": "metals on semiconductors and insulators", "design": {"substrate": "BaSrTi2O6", "film": "RhSi", "fit": 1}, "method": "One abrupt interface between two stoichiometric slabs in vacuum, at 0 K, with the film strained to the substrate. Indices are on the axes of each space group's standard setting. Each crystal was relaxed beforehand in r²SCAN+rVV10 in VASP. The learned potential PET-MAD ranked its faces and endings, and with D3 chose the arrangement, and but for magnetic metals and some other magnets set the film's thinning and inner displacements and each slab's far face, which DFT holds as they are. r²SCAN+rVV10 in our DFT code (PAW, 480 eV, dipole correction) relaxed up to 6 Å on each side of the interface, and the same atoms of each slab alone, for up to three pairs of endings. The values are those of the pair with the highest work of separation less the cost of its two cuts, which is the potential's less what the bare slabs gain in DFT. Band edges are those of the unstrained bulk crystals in HSE06, plus any spin–orbit shift from r²SCAN in VASP, lined up by the atoms' potentials in each slab's middle, and followed to the interface along any field there.", "check_against_measurements": {"summary": "The barriers were compared with published measurements on 249 pairs, whatever face was measured and with a pair's two barriers related by its measured gap, and were 0.45 eV off for electrons and 0.53 for holes (root mean square), with the largest misses on wide gaps. Their differences between two substrates under one metal beat predicting none, though for electrons only narrowly without the gaps of over 5 eV, but those between two metals on one substrate didn't: they were 0.44 eV off against 0.38, though 70% of those measured at 0.2 eV or more had the right sign. The works were compared with those of 62 pairs, mostly from liquid drops on ceramics or glass and then raised by 28% (the median by which the solid metals' calculated surface energies exceed their liquids' measured surface tensions), and were 0.76 J/m² too high on average, most of all on nitrides, SiC and diamond, and their differences were worse than predicting none (1.04 against 0.54 J/m²). The dipole is unchecked. Where two metals' barriers were calculated to differ by 0.65 eV or more, the measured difference was typically a third of that, so a ranking of metals is the calculation's, and may not hold in real contacts. The 25 electron barriers that were calculated at 0.6 eV or less, with 1.5 eV or more for holes, were 0.5 eV too low on average. About a fifth of the library was added after this comparison: most of its magnets, ordered alloys and semimetals, every crystal of over 24 atoms, and those with Pr, Nd or a noble gas. Eleven electron barriers with those metals, seven of them Cr's, were then 0.77 eV off, or 0.43 without Cr on BN, which was 2.2 eV too low. Three more were stopped unfinished.", "properties": {"electron barrier": {"bar": "missed, with an error in a change of substrate of 0.63 eV, against a bar of 0.40 and 1.31 for predicting no change", "least_change_taken_as_resolved": "0.65 eV"}, "hole barrier": {"bar": "missed, with an error in a change of substrate of 0.80 eV, against a bar of 0.40 and 1.71 for predicting no change", "least_change_taken_as_resolved": "0.8 eV"}}, "failed": {"a barrier's change between two metals on one substrate": "an error of 0.44 eV, against a bar of 0.40 and 0.38 for predicting no change", "work of separation": "an error in a change of 1.04 J/m², against a bar of 0.45 and 0.54 for predicting no change"}}, "known_limit": "Against measurements of liquid metals on crystals with a gap, this method's works of separation did worse than predicting no change. They are those of ideal, clean faces, and can be many times the measured ones, above all on diamond, SiC and nitrides. Our DFT code often warns that a k-mesh, which is shifted off Γ, lacks the crystal's symmetry. For 107 bulk crystals with that warning, the HSE06 gaps were within 0.1 eV of VASP's. Its effect on the slabs is untested.", "warnings": ["BaSrTi₂O₆ is a small ordered cell, which stands for a crystal whose mixed atoms are usually disordered. Its gap and band edges may differ from a random one's by a few tenths of an eV.", "Nothing tests how far the two crystals would react in time, or whether this interface could be grown. Other faces, endings or oxygen contents can give very different values."], "caution": "Some of these results are doubtful; see the notes after them.", "substrate": {"formula": "BaSrTi2O6", "space_group": "I4mm", "lattice_lengths_A": [5.577, 5.577, 7.928], "face": "(100)", "cells_in_the_ending": 1, "outer_planes_before_relaxing": "O₂, BaSrTi₂O₂ at 1.4 Å, O₄ at 2.8 Å (the cut goes through a plane of O₄, and leaves it partly filled, with O₂)", "on_the_relaxed_bare_face": "each element's outermost atom lies at a depth of 0.0 Å for O, 0.9 Å for Ba, 1.1 Å for Sr and 1.2 Å for Ti", "hse06_gap_eV": 3.31, "r2scan_rvv10_gap_without_spin_orbit_coupling_eV": 2.23, "spin_orbit_coupling_included": true, "bare_ionisation_energy_eV": 7.02, "bare_electron_affinity_eV": 3.72}, "film": {"formula": "RhSi", "space_group": "P2_13", "lattice_lengths_A": [4.678, 4.678, 4.678], "face": "(110)", "cells_in_the_ending": 1, "outer_planes_before_relaxing": "Si, RhSi at 0.6 Å, Rh at 1.2 Å, Rh at 1.6 Å", "on_the_relaxed_bare_face": "each element's outermost atom lies at a depth of 0.0 Å for Si and 0.6 Å for Rh", "note": "The lattice lengths are the unstrained crystal's, and the bare levels the strained film's.", "bare_work_function_eV": 5.08}, "fit": "3 cells of RhSi(110) on 2 of BaSrTi₂O₆(100), with [1-11] along [001], in 88.4 Å² and 236 atoms; the film is strained by −2.1% and −2.6% in the plane and +2.5% along its normal", "values": {"electron_barrier_eV": 0.08, "hole_barrier_eV": 3.22, "work_of_separation_J_per_m2": 1.43, "shortest_distance_across_A": 1.64, "interface_dipole_eV": 1.28}, "standard_errors": {"electron_barrier_eV": 0.2, "hole_barrier_eV": 0.2, "interface_dipole_eV": 0.2}, "definitions": {"electron_barrier_eV": "The substrate's conduction edge less the Fermi level.", "hole_barrier_eV": "The Fermi level less the substrate's valence edge.", "work_of_separation_J_per_m2": "The energy to part the interface into two relaxed slabs, with the film still strained.", "shortest_distance_across_A": "The shortest distance between an atom of the substrate and one of the film.", "interface_dipole_eV": "How far joining raises the film's levels against the substrate's, from where a common vacuum level puts them.", "standard_errors": "Rough allowances for tied endings, a field in a slab, charge in r²SCAN's bands or a semimetal's gap on the k-mesh. They aren't statistical, and leave out the method's own error."}, "search": ["the learned potential PET-MAD, with D3's dispersion, relaxed 32 placings, and has a work of separation of 1.57 J/m² for this one", "BaSrTi₂O₆ ends, before relaxing and in one cell of its face, in O₂, BaSrTi₂O₂ at 1.4 Å, O₄ at 2.8 Å (the cut goes through a plane of O₄, and leaves it partly filled, with O₂)", "RhSi ends, before relaxing and in one cell of its face, in Si, RhSi at 0.6 Å, Rh at 1.2 Å, Rh at 1.6 Å", "BaSrTi₂O₆'s indices are on its ordered cell's axes, and its (100) is the (110) face of its parent perovskite", "RhSi is chiral, and the search may have laid it in either hand"], "other_endings": [], "bonding": "shortest distance across 1.64 Å (Si–O, the film's atom first); contacts within 1.17 times their covalent radii and 0.7 Å of both atoms' shortest: Si–O 5.7 per nm² at 1.64–1.77 Å, Rh–Ba 3.4 per nm² at 3.23–3.80 Å, Rh–Ti 2.3 per nm² at 3.28–3.48 Å, Si–Ba 1.1 per nm² at 3.60 Å", "structure": {"cell_A": [[0.0, 7.928, 0.0], [-11.154, 0.0, 0.0], [0.0, 0.0, 48.0]], "symbols": "O O Ba Sr Ti Ti O O O O O O Ba Sr Ti Ti O O O O O O Ba Sr Ti Ti O O O O O O Ba Sr Ti Ti O O O O O O Ba Sr Ti Ti O O O O O O Ba Sr Ti Ti O O O O O O Ba Sr Ti Ti O O O O O O Ba Sr Ti Ti O O O O O O Ba Sr Ti Ti O O O O O O Ba Sr Ti Ti O O O O O O Ba Sr Ti Ti O O O O O O Ba Sr Ti Ti O O O O O O Ba Sr Ti Ti O O O O O O Ba Sr Ti Ti O O O O Si Rh Si Rh Rh Rh Si Si Si Rh Si Rh Rh Rh Si Si Si Rh Si Rh Rh Rh Si Si Si Rh Si Rh Rh Rh Si Si Si Rh Si Rh Rh Rh Si Si Si Rh Si Rh Rh Rh Si Si Si Rh Si Rh Rh Rh Si Si Si Rh Si Rh Rh Rh Si Si Si Rh Si Rh Rh Rh Si Si Si Rh Si Rh Rh Rh Si Si Si Rh Si Rh Rh Rh Si Si Si Rh Si Rh Rh Rh Si Si", "substrate_atoms": 140, "positions_from_the_learned_potential_A": [[-4.37, 2.05, 7.42], [-1.24, 5.78, 7.42], [-5.58, 7.88, 8.35], [-5.61, 3.92, 8.59], [-2.54, 5.9, 8.59], [-3.07, 1.96, 8.58], [-2.81, 7.87, 8.47], [-2.77, 3.89, 8.58], [-1.52, 5.95, 10.08], [-4.36, 5.86, 9.78], [-4.08, 1.87, 10.07], [-1.24, 1.91, 9.8], [-2.8, 3.93, 11.35], [-2.78, 7.92, 11.34], [-5.64, 1.98, 11.31], [-5.52, 5.98, 11.3], [-5.59, 3.87, 11.3], [-5.56, 7.84, 11.32], [-4.18, 1.91, 12.71], [-1.4, 1.91, 12.71], [-1.39, 5.87, 12.72], [-4.19, 5.87, 12.72], [-5.58, 7.89, 14.11], [-5.58, 3.95, 14.11], [-2.79, 5.95, 14.11], [-2.79, 1.98, 14.11], [-2.79, 7.84, 14.11], [-2.79, 3.88, 14.11], [-1.39, 5.87, 15.5], [-4.19, 5.87, 15.5], [-4.18, 1.91, 15.51], [-1.4, 1.91, 15.51], [-2.79, 3.93, 16.9], [-2.79, 7.92, 16.9], [-5.58, 1.98, 16.9], [-5.58, 5.95, 16.9], [-5.58, 3.88, 16.9], [-5.58, 7.84, 16.9], [-4.18, 1.91, 18.29], [-1.4, 1.91, 18.29], [-1.39, 5.87, 18.29], [-4.19, 5.87, 18.29], [-5.58, 7.89, 19.69], [-5.58, 3.95, 19.69], [-2.79, 5.95, 19.69], [-2.79, 1.98, 19.69], [-2.79, 7.84, 19.69], [-2.79, 3.88, 19.69], [-1.41, 5.91, 21.18], [-4.22, 5.87, 21.07], [-4.14, 1.91, 21.16], [-1.31, 1.94, 21.08], [-2.8, 3.91, 22.41], [-2.8, 7.87, 22.42], [-5.61, 1.9, 22.49], [-5.59, 5.91, 22.45], [-5.6, 3.92, 22.55], [-5.56, 7.87, 22.49], [-4.26, 1.95, 24.01], [-1.45, 1.88, 23.76], [-1.26, 5.92, 24.09], [-4.05, 5.97, 23.74], [-5.54, 7.91, 25.35], [-5.54, 3.89, 25.13], [-2.87, 5.8, 25.14], [-2.67, 1.85, 25.07], [-2.77, 7.92, 25.29], [-2.83, 3.95, 25.17], [-4.53, 5.76, 26.29], [-1.39, 2.19, 26.41], [-9.95, 2.05, 7.42], [-6.82, 5.78, 7.42], [-0.0, 7.88, 8.35], [-0.03, 3.92, 8.59], [-8.11, 5.9, 8.59], [-8.64, 1.96, 8.58], [-8.38, 7.87, 8.47], [-8.35, 3.89, 8.58], [-7.09, 5.95, 10.08], [-9.94, 5.86, 9.78], [-9.66, 1.87, 10.07], [-6.81, 1.91, 9.8], [-8.38, 3.93, 11.35], [-8.36, 7.92, 11.34], [-0.06, 1.98, 11.31], [-11.1, 5.98, 11.3], [-0.01, 3.87, 11.3], [-11.14, 7.84, 11.32], [-9.76, 1.91, 12.71], [-6.97, 1.91, 12.71], [-6.97, 5.87, 12.72], [-9.76, 5.87, 12.72], [0.0, 7.89, 14.11], [0.0, 3.95, 14.11], [-8.37, 5.95, 14.11], [-8.37, 1.98, 14.11], [-8.37, 7.84, 14.11], [-8.37, 3.88, 14.11], [-6.97, 5.87, 15.5], [-9.76, 5.87, 15.5], [-9.76, 1.91, 15.51], [-6.97, 1.91, 15.51], [-8.37, 3.93, 16.9], [-8.37, 7.92, 16.9], [0.0, 1.98, 16.9], [0.0, 5.95, 16.9], [0.0, 3.88, 16.9], [0.0, 7.84, 16.9], [-9.76, 1.91, 18.29], [-6.97, 1.91, 18.29], [-6.97, 5.87, 18.29], [-9.76, 5.87, 18.29], [0.0, 7.89, 19.69], [0.0, 3.95, 19.69], [-8.37, 5.95, 19.69], [-8.37, 1.98, 19.69], [-8.37, 7.84, 19.69], [-8.37, 3.88, 19.69], [-7.0, 5.9, 21.15], [-9.78, 5.88, 21.12], [-9.69, 1.9, 21.19], [-6.94, 1.93, 21.1], [-8.36, 3.91, 22.46], [-8.36, 7.91, 22.43], [-11.14, 1.89, 22.44], [-0.01, 5.95, 22.48], [-11.11, 3.91, 22.58], [-11.13, 7.89, 22.52], [-9.78, 1.87, 24.24], [-7.06, 1.77, 23.87], [-6.9, 5.97, 24.06], [-9.64, 6.04, 23.9], [-11.15, 7.86, 25.78], [-0.05, 3.89, 25.11], [-8.45, 5.85, 25.21], [-8.28, 2.11, 25.39], [-8.29, 7.72, 25.95], [-8.17, 3.93, 25.2], [-9.82, 5.4, 26.51], [-6.52, 2.13, 26.48], [-3.66, 2.88, 40.58], [-9.59, 6.37, 40.04], [-0.65, 5.51, 40.02], [-2.76, 6.39, 39.35], [-1.92, 3.72, 39.14], [-0.4, 7.45, 38.31], [-4.13, 4.62, 38.56], [-10.07, 5.57, 37.78], [-1.73, 5.54, 37.36], [-0.26, 3.72, 36.73], [-2.53, 2.91, 36.73], [-4.73, 3.73, 36.04], [-0.09, 6.36, 35.68], [-2.31, 4.76, 35.05], [-2.31, 7.22, 35.03], [-0.81, 2.92, 34.43], [-3.6, 2.92, 33.98], [-9.54, 6.38, 33.36], [-0.69, 5.55, 33.38], [-2.86, 6.38, 32.74], [-1.94, 3.72, 32.37], [-0.44, 7.41, 31.72], [-4.16, 4.55, 31.69], [-10.06, 5.56, 31.07], [-1.71, 5.49, 30.65], [-0.25, 3.63, 30.09], [-2.61, 2.81, 29.81], [-4.76, 3.66, 29.22], [-0.06, 6.23, 29.12], [-2.24, 4.72, 28.4], [-2.24, 7.13, 28.41], [-0.83, 2.76, 27.87], [-7.37, 5.53, 40.58], [-2.15, 1.08, 40.04], [-4.37, 0.23, 40.02], [-6.48, 1.1, 39.35], [-5.63, 6.36, 39.14], [-4.11, 2.16, 38.31], [-7.85, 7.26, 38.56], [-2.63, 0.28, 37.78], [-5.45, 0.25, 37.36], [-3.98, 6.37, 36.73], [-6.25, 5.55, 36.73], [-8.45, 6.37, 36.04], [-3.81, 1.07, 35.68], [-6.03, 7.4, 35.05], [-6.02, 1.94, 35.03], [-4.53, 5.56, 34.43], [-7.31, 5.56, 33.98], [-2.1, 1.1, 33.36], [-4.41, 0.26, 33.38], [-6.57, 1.1, 32.72], [-5.66, 6.37, 32.37], [-4.16, 2.15, 31.65], [-7.89, 7.23, 31.65], [-2.65, 0.28, 31.05], [-5.43, 0.27, 30.66], [-3.96, 6.31, 30.12], [-6.31, 5.47, 29.89], [-8.44, 6.37, 29.3], [-3.81, 0.94, 28.98], [-6.06, 7.45, 28.52], [-6.08, 1.97, 28.11], [-4.48, 5.58, 27.92], [-11.09, 0.24, 40.58], [-5.87, 3.72, 40.04], [-8.08, 2.87, 40.02], [-10.2, 3.75, 39.35], [-9.35, 1.08, 39.14], [-7.83, 4.81, 38.31], [-0.41, 1.98, 38.56], [-6.35, 2.92, 37.78], [-9.16, 2.89, 37.36], [-7.69, 1.08, 36.73], [-9.96, 0.27, 36.73], [-1.01, 1.09, 36.04], [-7.53, 3.71, 35.68], [-9.75, 2.12, 35.05], [-9.74, 4.58, 35.03], [-8.25, 0.28, 34.43], [-11.03, 0.27, 33.98], [-5.82, 3.74, 33.36], [-8.13, 2.91, 33.38], [-10.29, 3.74, 32.73], [-9.37, 1.09, 32.39], [-7.88, 4.79, 31.7], [-0.43, 1.91, 31.69], [-6.38, 2.93, 31.02], [-9.17, 2.92, 30.58], [-7.75, 1.09, 30.07], [-9.99, 0.23, 29.81], [-0.99, 1.0, 29.36], [-7.56, 3.68, 29.02], [-9.71, 2.17, 28.21], [-9.66, 4.68, 28.04], [-8.27, 0.17, 27.7]], "relaxed_positions_A": [[-4.37, 2.05, 7.42], [-1.24, 5.78, 7.42], [-5.58, 7.88, 8.35], [-5.61, 3.92, 8.59], [-2.54, 5.9, 8.59], [-3.07, 1.96, 8.58], [-2.81, 7.87, 8.47], [-2.77, 3.89, 8.58], [-1.52, 5.95, 10.08], [-4.36, 5.86, 9.78], [-4.08, 1.87, 10.07], [-1.24, 1.91, 9.8], [-2.8, 3.93, 11.35], [-2.78, 7.92, 11.34], [-5.64, 1.98, 11.31], [-5.52, 5.98, 11.3], [-5.59, 3.87, 11.3], [-5.56, 7.84, 11.32], [-4.18, 1.91, 12.71], [-1.4, 1.91, 12.71], [-1.39, 5.87, 12.72], [-4.19, 5.87, 12.72], [-5.58, 7.89, 14.11], [-5.58, 3.95, 14.11], [-2.79, 5.95, 14.11], [-2.79, 1.98, 14.11], [-2.79, 7.84, 14.11], [-2.79, 3.88, 14.11], [-1.39, 5.87, 15.5], [-4.19, 5.87, 15.5], [-4.18, 1.91, 15.51], [-1.4, 1.91, 15.51], [-2.79, 3.93, 16.9], [-2.79, 7.92, 16.9], [-5.58, 1.98, 16.9], [-5.58, 5.95, 16.9], [-5.58, 3.88, 16.9], [-5.58, 7.84, 16.9], [-4.18, 1.91, 18.29], [-1.4, 1.91, 18.29], [-1.39, 5.87, 18.29], [-4.19, 5.87, 18.29], [-5.58, 7.89, 19.69], [-5.58, 3.95, 19.69], [-2.79, 5.95, 19.69], [-2.79, 1.98, 19.69], [-2.79, 7.84, 19.69], [-2.79, 3.88, 19.69], [-1.42, 5.91, 21.18], [-4.23, 5.85, 21.06], [-4.15, 1.91, 21.16], [-1.32, 1.94, 21.08], [-2.8, 3.9, 22.42], [-2.79, 7.87, 22.43], [-5.59, 1.9, 22.46], [-5.58, 5.91, 22.44], [-5.61, 3.91, 22.55], [-5.56, 7.87, 22.49], [-4.27, 1.95, 24.02], [-1.47, 1.89, 23.77], [-1.26, 5.89, 24.1], [-4.05, 5.96, 23.74], [-5.53, 7.9, 25.33], [-5.55, 3.88, 25.13], [-2.88, 5.8, 25.14], [-2.68, 1.86, 25.09], [-2.78, 7.92, 25.26], [-2.83, 3.94, 25.16], [-4.53, 5.74, 26.29], [-1.37, 2.16, 26.42], [-9.95, 2.05, 7.42], [-6.82, 5.78, 7.42], [-0.0, 7.88, 8.35], [-0.03, 3.92, 8.59], [-8.11, 5.9, 8.59], [-8.64, 1.96, 8.58], [-8.38, 7.87, 8.47], [-8.35, 3.89, 8.58], [-7.09, 5.95, 10.08], [-9.94, 5.86, 9.78], [-9.66, 1.87, 10.07], [-6.81, 1.91, 9.8], [-8.38, 3.93, 11.35], [-8.36, 7.92, 11.34], [-0.06, 1.98, 11.31], [-11.1, 5.98, 11.3], [-0.01, 3.87, 11.3], [-11.14, 7.84, 11.32], [-9.76, 1.91, 12.71], [-6.97, 1.91, 12.71], [-6.97, 5.87, 12.72], [-9.76, 5.87, 12.72], [0.0, 7.89, 14.11], [0.0, 3.95, 14.11], [-8.37, 5.95, 14.11], [-8.37, 1.98, 14.11], [-8.37, 7.84, 14.11], [-8.37, 3.88, 14.11], [-6.97, 5.87, 15.5], [-9.76, 5.87, 15.5], [-9.76, 1.91, 15.51], [-6.97, 1.91, 15.51], [-8.37, 3.93, 16.9], [-8.37, 7.92, 16.9], [0.0, 1.98, 16.9], [0.0, 5.95, 16.9], [0.0, 3.88, 16.9], [0.0, 7.84, 16.9], [-9.76, 1.91, 18.29], [-6.97, 1.91, 18.29], [-6.97, 5.87, 18.29], [-9.76, 5.87, 18.29], [0.0, 7.89, 19.69], [0.0, 3.95, 19.69], [-8.37, 5.95, 19.69], [-8.37, 1.98, 19.69], [-8.37, 7.84, 19.69], [-8.37, 3.88, 19.69], [-7.01, 5.9, 21.16], [-9.79, 5.88, 21.11], [-9.7, 1.89, 21.19], [-6.94, 1.93, 21.1], [-8.35, 3.9, 22.45], [-8.35, 7.9, 22.42], [-11.14, 1.89, 22.44], [-0.01, 5.94, 22.47], [-11.1, 3.9, 22.57], [-11.14, 7.88, 22.53], [-9.79, 1.85, 24.24], [-7.08, 1.74, 23.88], [-6.91, 5.96, 24.07], [-9.64, 6.04, 23.9], [-11.17, 7.83, 25.7], [-0.05, 3.87, 25.09], [-8.45, 5.83, 25.22], [-8.26, 2.08, 25.34], [-8.31, 7.71, 25.99], [-8.18, 3.91, 25.21], [-9.82, 5.38, 26.51], [-6.54, 2.08, 26.49], [-3.66, 2.91, 40.63], [-9.59, 6.39, 40.09], [-0.65, 5.54, 40.07], [-2.76, 6.41, 39.4], [-1.92, 3.74, 39.19], [-0.4, 7.47, 38.36], [-4.13, 4.64, 38.61], [-10.07, 5.59, 37.83], [-1.73, 5.56, 37.41], [-0.26, 3.75, 36.78], [-2.53, 2.93, 36.78], [-4.73, 3.75, 36.09], [-0.09, 6.38, 35.73], [-2.31, 4.78, 35.1], [-2.31, 7.24, 35.08], [-0.81, 2.94, 34.48], [-3.6, 2.94, 34.03], [-9.54, 6.4, 33.41], [-0.69, 5.57, 33.43], [-2.86, 6.4, 32.77], [-1.93, 3.74, 32.39], [-0.44, 7.43, 31.75], [-4.14, 4.58, 31.74], [-10.07, 5.57, 31.1], [-1.73, 5.53, 30.67], [-0.28, 3.65, 30.09], [-2.62, 2.85, 29.87], [-4.73, 3.7, 29.2], [-0.05, 6.25, 29.15], [-2.24, 4.76, 28.4], [-2.25, 7.16, 28.43], [-0.84, 2.79, 27.87], [-7.37, 5.55, 40.63], [-2.15, 1.1, 40.09], [-4.36, 0.25, 40.07], [-6.48, 1.13, 39.4], [-5.63, 6.39, 39.19], [-4.11, 2.19, 38.36], [-7.85, 7.28, 38.61], [-2.63, 0.3, 37.83], [-5.45, 0.27, 37.41], [-3.98, 6.39, 36.78], [-6.25, 5.58, 36.78], [-8.45, 6.4, 36.09], [-3.81, 1.09, 35.73], [-6.03, 7.42, 35.1], [-6.02, 1.96, 35.08], [-4.53, 5.59, 34.48], [-7.31, 5.58, 34.03], [-2.1, 1.12, 33.41], [-4.41, 0.29, 33.43], [-6.57, 1.13, 32.75], [-5.65, 6.39, 32.39], [-4.17, 2.17, 31.68], [-7.86, 7.25, 31.69], [-2.64, 0.3, 31.08], [-5.44, 0.31, 30.66], [-3.99, 6.32, 30.13], [-6.31, 5.51, 29.92], [-8.42, 6.38, 29.3], [-3.78, 0.97, 29.02], [-6.05, 7.47, 28.49], [-6.1, 2.02, 28.12], [-4.5, 5.63, 27.92], [-11.09, 0.26, 40.63], [-5.87, 3.75, 40.09], [-8.08, 2.89, 40.07], [-10.2, 3.77, 39.4], [-9.35, 1.1, 39.19], [-7.83, 4.83, 38.36], [-0.41, 2.0, 38.61], [-6.35, 2.95, 37.83], [-9.16, 2.92, 37.41], [-7.69, 1.1, 36.78], [-9.96, 0.29, 36.78], [-1.01, 1.11, 36.09], [-7.53, 3.74, 35.73], [-9.75, 2.14, 35.1], [-9.74, 4.6, 35.08], [-8.24, 0.3, 34.48], [-11.03, 0.3, 34.03], [-5.82, 3.76, 33.41], [-8.12, 2.93, 33.43], [-10.29, 3.76, 32.77], [-9.36, 1.1, 32.39], [-7.88, 4.82, 31.73], [-0.42, 1.93, 31.74], [-6.37, 2.96, 31.07], [-9.19, 2.92, 30.63], [-7.74, 1.1, 30.04], [-9.98, 0.24, 29.91], [-0.96, 1.02, 29.39], [-7.54, 3.69, 29.1], [-9.73, 2.21, 28.27], [-9.66, 4.71, 28.06], [-8.33, 0.22, 27.71]], "largest_force_eV_per_A": 0.049}, "notes_on_the_results": {"warnings": ["BaSrTi₂O₆'s bare levels, and so the dipole, are those of its partly filled plane, and may be far from a real surface's. So may the line-up, where the crystals hardly bond.", "The Fermi level has reached r²SCAN's own conduction band, whose carriers hold it back, so the barriers are less sure. The edges are read just behind the relaxed atoms."]}, "run_times": ["structure search with the learned potential PET-MAD and D3 (236 atoms): 714 s on 16 vCPUs (AMD EPYC).", "r²SCAN+rVV10 potentials and edges of a bulk crystal in our DFT code (10 atoms): 10 s on 16 vCPUs (AMD EPYC).", "HSE06 band edges of a bulk crystal in our DFT code (10 atoms): 11 s on 16 vCPUs (AMD EPYC).", "r²SCAN+rVV10 relaxation of a slab in our DFT code, 3 runs (96 to 236 atoms): 122 to 695 s each on 16 vCPUs (AMD EPYC, Intel Xeon).", "r²SCAN+rVV10 single point of a slab in our DFT code (236 atoms): 463 s on 60 vCPUs (AMD EPYC).", "r²SCAN+rVV10 single point of a slab in our DFT code, 2 runs (96 to 140 atoms): 191 to 235 s each on 16 vCPUs (Intel Xeon)."]}